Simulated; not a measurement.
{"series": "Adsorption of SiH3(NMe2) on bare oxides", "what_changes": "the oxide", "about": "These values are gathered from the members' own records, and the series may have further members that aren't given here. A pair of members is compared in the methods that have both. The methods disagree on it if two put it in opposite orders, each by more than any stated margin, and it's otherwise too close to tell if one is within that margin. Signs are counted likewise. A percentage is null where the mean size is within the margin. Agreement between methods doesn't show that they're right.", "quantities": [{"quantity": "adsorption energy, in eV", "methods_and_checks": ["Plane-wave PAW DFT, with one adsorbate in a periodic slab's cell. A learned potential proposed the poses, r²SCAN+rVV10 relaxed the best, and the other functionals took its lowest structure, which they relaxed again on metals and left as it was elsewhere, so another form may be lower in them. Each value is for the lowest structure found in which the adsorbate stays whole, counted from the clean slab and the free adsorbate, and is negative for binding. A member that reacted in every start, or in effect in its lowest structure, is missing. Reactions weren't searched for and no barrier was calculated, so a member with no remark on a lower product may be only metastable too. Members can also differ in their cell, as each one's coverage shows, and unlike surfaces in their slab's thickness and in how fully they're ended."], "members": [{"member": "bare MgO(100)", "note": "0.7 per nm²; Si bonded to the surface's O at 1.72 Å; its class is unchecked against measurements", "r²SCAN+rVV10": -1.23, "rev-vdW-DF2": -0.86, "RPBE-D3": -1.14, "HSE06-D3": -1.54, "ωB97M-V": -1.17}, {"member": "bare α-quartz SiO₂(0001), closed by siloxane bridges", "note": "0.7 per nm²; no bond to the surface; its class is unchecked against measurements", "r²SCAN+rVV10": -0.43, "rev-vdW-DF2": -0.39, "RPBE-D3": -0.42, "HSE06-D3": -0.5, "ωB97M-V": -0.49}, {"member": "bare anatase TiO₂(101)", "note": "0.9 per nm²; N bonded to the surface's Ti at 2.36 Å; its class is unchecked against measurements", "r²SCAN+rVV10": -1.17, "rev-vdW-DF2": -1.0, "RPBE-D3": -1.06, "HSE06-D3": -1.26, "ωB97M-V": -1.23}, {"member": "bare NiO(100)", "note": "0.7 per nm²; Si bonded to the surface's O at 1.70 Å; its class is unchecked against measurements", "r²SCAN+rVV10": -1.96, "rev-vdW-DF2": -1.76, "RPBE-D3": -1.73, "HSE06-D3": -1.86}, {"member": "bare Cu₂O(111)", "note": "0.8 per nm²; N bonded to the surface's Cu at 1.95 Å; counted from another form of the clean slab, 0.11 eV below its first in r²SCAN+rVV10; the search also met a lower product of a reaction, at -2.84 eV in r²SCAN+rVV10; its class is unchecked against measurements", "r²SCAN+rVV10": -1.67, "rev-vdW-DF2": -1.45, "RPBE-D3": -1.79, "HSE06-D3": -1.79, "ωB97M-V": -1.78}, {"member": "bare wurtzite ZnO(10-10)", "note": "0.7 per nm²; N bonded to the surface's Zn at 2.08 Å; the search also met a lower product of a reaction, at -2.73 eV in r²SCAN+rVV10; its class is unchecked against measurements", "r²SCAN+rVV10": -1.51, "rev-vdW-DF2": -1.31, "RPBE-D3": -1.45, "HSE06-D3": -1.48, "ωB97M-V": -1.51}, {"member": "bare β-Ga₂O₃(010)", "note": "0.7 per nm²; Si bonded to the surface's O at 1.71 Å; counted from a metastable form of the clean slab; the search also met a lower product of a reaction, at -3.80 eV in r²SCAN+rVV10; its class is unchecked against measurements", "r²SCAN+rVV10": -2.58, "rev-vdW-DF2": -2.18, "RPBE-D3": -1.94, "HSE06-D3": -2.58, "ωB97M-V": -2.53}, {"member": "bare bixbyite Y₂O₃(111)", "note": "0.5 per nm²; Si bonded to the surface's O at 1.72 Å; its class is unchecked against measurements", "r²SCAN+rVV10": -1.8, "rev-vdW-DF2": -1.46, "RPBE-D3": -1.31, "HSE06-D3": -2.0, "ωB97M-V": -1.84}, {"member": "bare monoclinic ZrO₂(-111)", "note": "0.8 per nm²; Si bonded to the surface's O at 1.68 Å; its class is unchecked against measurements", "r²SCAN+rVV10": -1.72, "rev-vdW-DF2": -1.36, "RPBE-D3": -1.24, "HSE06-D3": -1.89, "ωB97M-V": -1.81}, {"member": "bare α-MoO₃(010)", "note": "0.8 per nm²; no bond to the surface; the search also met a lower product of a reaction, at -2.81 eV in r²SCAN+rVV10; that product may have a partly filled band, so its energy may depend more than usual on the coverage; its class is unchecked against measurements; its own record has a doubt", "r²SCAN+rVV10": -0.52, "rev-vdW-DF2": -0.51, "RPBE-D3": -0.48, "HSE06-D3": -0.34}, {"member": "bare bixbyite In₂O₃(111)", "note": "0.6 per nm²; Si bonded to the surface's O at 1.72 Å, with 1 Si–H bond much stretched; the search also met a lower product of a reaction, at -3.16 eV in r²SCAN+rVV10; that product may have a partly filled band, so its energy may depend more than usual on the coverage; its class is unchecked against measurements; its own record has a doubt", "r²SCAN+rVV10": -1.58, "rev-vdW-DF2": -1.15, "RPBE-D3": -0.96, "HSE06-D3": -1.68, "ωB97M-V": -1.6}, {"member": "bare rutile SnO₂(110)", "note": "0.8 per nm²; Si bonded to the surface's O at 1.77 Å; the search also met a lower product of a reaction, at -3.56 eV in r²SCAN+rVV10; that product may have a partly filled band, so its energy may depend more than usual on the coverage; its class is unchecked against measurements; its own record has a doubt", "r²SCAN+rVV10": -1.96, "rev-vdW-DF2": -1.69, "RPBE-D3": -1.36, "HSE06-D3": -1.88, "ωB97M-V": -1.83}, {"member": "bare hexagonal La₂O₃(0001)", "note": "0.8 per nm²; N bonded to the surface's La at 2.61 Å; its class is unchecked against measurements", "r²SCAN+rVV10": -1.28, "rev-vdW-DF2": -0.97, "RPBE-D3": -0.84, "HSE06-D3": -1.59, "ωB97M-V": -1.26}, {"member": "bare monoclinic HfO₂(-111)", "note": "0.8 per nm²; N bonded to the surface's Hf at 2.37 Å; its class is unchecked against measurements", "r²SCAN+rVV10": -1.87, "rev-vdW-DF2": -1.45, "RPBE-D3": -1.27, "HSE06-D3": -2.05, "ωB97M-V": -1.9}, {"member": "bare monoclinic WO₃(001)", "note": "0.9 per nm²; N bonded to the surface's W at 2.55 Å; the search also met a lower product of a reaction, at -3.01 eV in r²SCAN+rVV10; that product may have a partly filled band, so its energy may depend more than usual on the coverage; its class is unchecked against measurements; its own record has a doubt", "r²SCAN+rVV10": -0.92, "rev-vdW-DF2": -0.66, "RPBE-D3": -0.85, "HSE06-D3": -1.03, "ωB97M-V": -0.99}], "agreement": {"margin": 0.05, "all methods": {"on_each_member's_sign": {"agree": 15, "disagree": 0}, "on_each_pair's_order": {"agree": 76, "disagree": 22, "too_close_to_tell": 7}}, "rev-vdW-DF2 against r²SCAN+rVV10": {"on_each_member's_sign": {"agree": 15, "disagree": 0}, "on_each_pair's_order": {"agree": 95, "disagree": 2, "too_close_to_tell": 8}, "mean_difference": 0.267, "mean_absolute_difference_as_percent_of_the_mean_size": 18.0, "mean_absolute_difference_in_changes_between_members_as_percent_of_their_mean_size": 22.7}, "RPBE-D3 against r²SCAN+rVV10": {"on_each_member's_sign": {"agree": 15, "disagree": 0}, "on_each_pair's_order": {"agree": 86, "disagree": 12, "too_close_to_tell": 7}, "mean_difference": 0.291, "mean_absolute_difference_as_percent_of_the_mean_size": 20.7, "mean_absolute_difference_in_changes_between_members_as_percent_of_their_mean_size": 47.4}, "HSE06-D3 against r²SCAN+rVV10": {"on_each_member's_sign": {"agree": 15, "disagree": 0}, "on_each_pair's_order": {"agree": 92, "disagree": 7, "too_close_to_tell": 6}, "mean_difference": -0.0847, "mean_absolute_difference_as_percent_of_the_mean_size": 9.2, "mean_absolute_difference_in_changes_between_members_as_percent_of_their_mean_size": 25.4}, "ωB97M-V against r²SCAN+rVV10": {"on_each_member's_sign": {"agree": 13, "disagree": 0}, "on_each_pair's_order": {"agree": 69, "disagree": 2, "too_close_to_tell": 7}, "mean_difference": -0.0169, "mean_absolute_difference_as_percent_of_the_mean_size": 3.8, "mean_absolute_difference_in_changes_between_members_as_percent_of_their_mean_size": 12.9}}}]}